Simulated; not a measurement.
{"series": "On oxides, SnCl₄ converts the oxide: a metal atom leaves with Cl ligands, and the rest of the reagent stays", "what_changes": "the surface", "about": "These values are gathered from the members' own records, and the series may have further members that aren't given here. A pair of members is compared in the methods that have both. The methods disagree on it if two put it in opposite orders, each by more than any stated margin, and it's otherwise too close to tell if one is within that margin. Signs are counted likewise. A percentage is null where the mean size is within the margin. Agreement between methods doesn't show that they're right.", "quantities": [{"quantity": "the energy of the conversion, in eV", "methods_and_checks": ["A model of a step in thermal atomic layer etching. Materials and reagents are varied systematically, so this pair needn't be a known or workable etch. Each value is the energy of its equation's right side less the left, so a large positive one is a very unfavourable step. What isn't in square brackets is a gas. Each gas is the one written molecule, though some would condense or form dimers, as those of Al and Ga do strongly. A conversion counts from the free reagent and the bare surface, so it includes the binding of all that stays. The merely adsorbed reagent may lie far lower, so a negative value doesn't show that the oxide is etched. Plane-wave PAW DFT, with no zero-point terms. Learned potentials proposed the structures, r²SCAN+rVV10 converged them, and any other method is a single point on those. RPBE has no dispersion term, so can put a state that dispersion binds, as it does a large adsorbed molecule, far too high. This sort of step hasn't been checked against measurements on surfaces. With two or more ligands on the atom, one search alone can miss a far lower form. "], "members": [{"member": "amorphous SiO₂ with 1.4 free OH per nm²", "note": "No reliable value was found."}, {"member": "bare MgO(100)", "note": "[surface] + SnCl₄ → [converted surface, 2 Cl] + MgCl₂.", "r²SCAN+rVV10": 0.03, "HSE06-D3(BJ)": -0.06, "rev-vdW-DF2": 0.32, "RPBE": 0.7, "ωB97M-V": 0.04}, {"member": "bare anatase TiO₂(101)", "note": "[surface] + SnCl₄ → [converted surface] + TiCl₄.", "r²SCAN+rVV10": 1.57, "HSE06-D3(BJ)": 1.79, "rev-vdW-DF2": 1.66, "RPBE": 1.8, "ωB97M-V": 1.82}, {"member": "bare bixbyite In₂O₃(111)", "note": "[surface] + SnCl₄ → [converted surface, 1 Cl] + InCl₃.", "r²SCAN+rVV10": -1.06, "HSE06-D3(BJ)": -1.1, "rev-vdW-DF2": -0.93, "RPBE": -0.71, "ωB97M-V": -1.13}, {"member": "bare bixbyite Y₂O₃(111)", "note": "[surface] + SnCl₄ → [converted surface, 1 Cl] + YCl₃.", "r²SCAN+rVV10": -0.7, "HSE06-D3(BJ)": -0.57, "rev-vdW-DF2": -0.38, "RPBE": -0.34, "ωB97M-V": -0.73}, {"member": "bare hexagonal La₂O₃(0001)", "note": "[surface] + SnCl₄ → [converted surface, 1 Cl] + LaCl₃.", "r²SCAN+rVV10": 0.48, "HSE06-D3(BJ)": 0.61, "rev-vdW-DF2": 0.74, "RPBE": 0.67, "ωB97M-V": 0.58}, {"member": "bare monoclinic HfO₂(-111)", "note": "[surface] + SnCl₄ → [converted surface] + HfCl₄.", "r²SCAN+rVV10": 1.75, "HSE06-D3(BJ)": 1.96, "rev-vdW-DF2": 1.75, "RPBE": 1.67, "ωB97M-V": 2.02}, {"member": "bare monoclinic ZrO₂(-111)", "note": "[surface] + SnCl₄ → [converted surface] + ZrCl₄.", "r²SCAN+rVV10": 1.74, "HSE06-D3(BJ)": 2.04, "rev-vdW-DF2": 1.77, "RPBE": 1.68, "ωB97M-V": 2.07}, {"member": "bare rutile TiO₂(110)", "note": "[surface] + SnCl₄ → [converted surface] + TiCl₄. Its own record lists a doubt.", "r²SCAN+rVV10": 1.16, "HSE06-D3(BJ)": 1.37, "rev-vdW-DF2": 1.27, "RPBE": 1.44, "ωB97M-V": 1.37}, {"member": "bare wurtzite ZnO(10-10)", "note": "[surface] + SnCl₄ → [converted surface, 2 Cl] + ZnCl₂.", "r²SCAN+rVV10": -1.67, "HSE06-D3(BJ)": -1.68, "rev-vdW-DF2": -1.53, "RPBE": -1.1, "ωB97M-V": -1.75}, {"member": "bare α-Al₂O₃(0001)", "note": "[surface] + SnCl₄ → [converted surface, 1 Cl] + AlCl₃.", "r²SCAN+rVV10": 0.58, "HSE06-D3(BJ)": 0.55, "rev-vdW-DF2": 0.68, "RPBE": 0.79, "ωB97M-V": 0.58}, {"member": "bare β-Ga₂O₃(010)", "note": "[surface] + SnCl₄ → [converted surface, 1 Cl] + GaCl₃. The whole face can rebuild to a lower form.", "r²SCAN+rVV10": -0.65, "HSE06-D3(BJ)": -0.67, "rev-vdW-DF2": -0.55, "RPBE": -0.28, "ωB97M-V": -0.65}], "agreement": {"margin": 0.03, "all methods but RPBE": {"on_each_member's_sign": {"agree": 10, "disagree": 1}, "on_each_pair's_order": {"agree": 52, "disagree": 2, "too_close_to_tell": 1}}, "all methods": {"on_each_member's_sign": {"agree": 10, "disagree": 1}, "on_each_pair's_order": {"agree": 49, "disagree": 4, "too_close_to_tell": 2}}, "HSE06-D3(BJ) against r²SCAN+rVV10": {"on_each_member's_sign": {"agree": 10, "disagree": 0, "too_close_to_tell": 1}, "on_each_pair's_order": {"agree": 52, "disagree": 2, "too_close_to_tell": 1}, "mean_difference": 0.0918, "mean_absolute_difference_as_percent_of_the_mean_size": 12.2, "mean_absolute_difference_in_changes_between_members_as_percent_of_their_mean_size": 11.0}, "rev-vdW-DF2 against r²SCAN+rVV10": {"on_each_member's_sign": {"agree": 10, "disagree": 0, "too_close_to_tell": 1}, "on_each_pair's_order": {"agree": 52, "disagree": 2, "too_close_to_tell": 1}, "mean_difference": 0.143, "mean_absolute_difference_as_percent_of_the_mean_size": 13.8, "mean_absolute_difference_in_changes_between_members_as_percent_of_their_mean_size": 8.3}, "ωB97M-V against r²SCAN+rVV10": {"on_each_member's_sign": {"agree": 10, "disagree": 0, "too_close_to_tell": 1}, "on_each_pair's_order": {"agree": 53, "disagree": 0, "too_close_to_tell": 2}, "mean_difference": 0.09, "mean_absolute_difference_as_percent_of_the_mean_size": 11.9, "mean_absolute_difference_in_changes_between_members_as_percent_of_their_mean_size": 12.1}, "RPBE against r²SCAN+rVV10": {"on_each_member's_sign": {"agree": 10, "disagree": 0, "too_close_to_tell": 1}, "on_each_pair's_order": {"agree": 51, "disagree": 2, "too_close_to_tell": 2}, "mean_difference": 0.281, "mean_absolute_difference_as_percent_of_the_mean_size": 29.6, "mean_absolute_difference_in_changes_between_members_as_percent_of_their_mean_size": 18.4}}}]}